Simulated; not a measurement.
{"formula": "TaP2O7", "space_group": "P2_1", "property": "orbital make-up of the electronic states", "method": {"name": "r²SCAN, with Löwdin's projections of the states", "program": "our DFT code", "known_error": "In our tests on 61 crystals, our DFT code and VASP agreed within 0.05 eV on a centre and 1 point on a share nine times in ten, but another choice of orbitals often changes a share by 10 to 60% of itself, and typically moves a centre by 0.1 eV, or by 0.3 for an early metal's d and 0.7 for a metal's p."}, "notes": ["Our DFT code projects the states on free atoms' orbitals, made orthogonal by Löwdin's method, and our own script averages over energy, so counts and shares are approximate.", "A shell's centre is the mean energy of the middle 80% of its filled states, over all its element's atoms, and its marks are the means around their 10% and 90% points. Its count includes its share of the bonds, so a formally empty shell has one too.", "Energies are from the valence-band top, and states are counted down to −12 eV. A shell may have gaps between its marks, so its centre is a mean and needn't be a level. Weight in a distant band can pull a mark far out, and the centre too.", "The shares of the highest filled and the lowest empty state are means over any states that are degenerate with them. Those within 0.3 eV can differ, since a flatter band nearby can outweigh that state.", "The rest of the states lies in shells that aren't named, such as most elements' outer s, or in no orbital, as between the atoms. Most metals' empty p shells aren't projected on, so their neighbours' counts and shares take in part of that weight.", "These states are calculated without spin–orbit coupling, which would split Ta 5d.", "The remaining notes are on the crystal's structure and ground state.", "The magnetic orders were compared without spin–orbit coupling, which is strong on Ta, and can change which is lowest.", "r²SCAN can choose the wrong magnetic order, or give one to a crystal that really has none."], "caution": "Some of these results are doubtful; see the notes after them.", "values": {"filled_shells": {"Ta 5d": {"electrons_per_atom": 2.5, "centre_eV": -5.69, "lower_mark_eV": -10.5, "upper_mark_eV": -0.1}, "P 3p": {"electrons_per_atom": 0.9, "centre_eV": -9.27, "lower_mark_eV": -10.9, "upper_mark_eV": -6.2}, "O 2p": {"electrons_per_atom": 4.7, "centre_eV": -6.96, "lower_mark_eV": -10.2, "upper_mark_eV": -4.9}}, "shares_within_0.3_eV_of_the_valence_band_top_percent": {"Ta 5d": 77, "O 2p": 14, "P 3p": 2, "the rest": 6}, "shares_within_0.3_eV_of_the_conduction_band_bottom_percent": {"Ta 5d": 76, "O 2p": 13, "P 3p": 5, "the rest": 5}, "shares_of_the_highest_filled_state_percent": {"Ta 5d": 77, "O 2p": 17, "P 3p": 1, "the rest": 5}, "shares_of_the_lowest_empty_state_percent": {"Ta 5d": 76, "O 2p": 11, "P 3p": 7, "the rest": 7}, "other_spins_edge_below_the_valence_band_top_eV": 4.39, "other_spins_edge_above_the_conduction_band_bottom_eV": 0.43, "top_and_bottom_have_opposite_spins": false}, "structure": {"cell": {"a": 5.015, "b": 8.403, "c": 6.95, "beta": 106.92}, "sites": [["Ta", "2a", 0.2093, 0, 0.2261], ["P", "2a", 0.235, 0.7297, 0.5998], ["P", "2a", 0.3945, 0.3167, 0.0134], ["O", "2a", 0.0062, 0.1692, 0.3267], ["O", "2a", 0.1266, 0.8262, 0.4106], ["O", "2a", 0.1648, 0.4391, 0.9754], ["O", "2a", 0.2894, 0.148, 0.0128], ["O", "2a", 0.4072, 0.8536, 0.7651], ["O", "2a", 0.4246, 0.8357, 0.1282], ["O", "2a", 0.4258, 0.5941, 0.5822]], "relaxed_in": "r²SCAN", "starting_structure": "a guess, made by putting other elements into another crystal's structure, and relaxing or resizing it with learned potentials"}, "ground_state": {"method": "r²SCAN", "program": "our DFT code", "energy_above_hull_meV_per_atom": 72, "magnetic_order": "ferromagnetic", "kind_of_order_is_decided_in_this_method": false}, "notes_on_the_results": {"notes": ["What a shell has below the lowest energy that is counted, as in the 2s bands of N, O and F, is left out, so its count can be short. That limit may run through a band here, so the marks and centres of P 3p and O 2p may depend on it.", "The remaining notes are on the crystal's structure and ground state.", "The magnetic order is undecided, since the lowest states are too close to rank with confidence.", "The gap depends on the order: in r²SCAN and on the same k-points, another state, with opposed spins and no net moment, has a gap that is 0.13 eV wider.", "Without a U, the gap in r²SCAN of a compound with moments on an open d shell can be several times too narrow."]}, "run_times": {"this_property": ["Our DFT code, r²SCAN single point with density of states (20 atoms, 120 k-points, 756-point k-mesh for the density of states, spin-polarised): 2.5 min on 16 vCPUs (AMD EPYC)."]}}